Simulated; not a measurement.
{"series": "Interstitials diffusing along the (001) twin boundary of HfO2 (monoclinic)", "what_changes": "the moving element or its charge", "about": "These values are gathered from the members' own records, and the series may have further members that aren't given here. A pair of members is compared in the methods that have both. The methods disagree on it if two put it in opposite orders, each by more than any stated margin, and it's otherwise too close to tell if one is within that margin. Signs are counted likewise. A percentage is null where the mean size is within the margin. Agreement between methods doesn't show that they're right.", "quantities": [{"quantity": "migration barrier in the easiest direction, in eV", "methods_and_checks": ["r²SCAN forms and saddles in the DFT code, from a learned potential's search, with the other methods as single points on those structures, scaled to their own lattices. They're at 0 K, with one defect in a small periodic cell. Each migration barrier counts from the lowest state in its own cell, so a boundary that binds the mover can have a higher one than the crystal and still carry more. A migration barrier leaves out the cost of forming the defect. A charged cell has no correction for its images. No antisites were sought. DD-PBE0 is a dielectric-dependent hybrid, whose share of exact exchange, 0.22, is one over r²SCAN's electronic permittivity of the host. This sort missed its lab check, of migration barriers in oxides. The mean error of r²SCAN was 2.69 eV for 6 measured activation energies, none in HfO₂ (75% of their size, with all of ours too low). Differences between movers in one oxide were off by 2.33 eV, or 166% of their measured size. A measured one can include the cost of forming the defect, which a migration barrier doesn't."], "members": [{"member": "H as an interstitial, at charge +1", "r²SCAN": 0.47, "HSE06": 0.5, "DD-PBE0": 0.5, "PBEsol": 0.44}, {"member": "the O interstitial, at charge -2", "r²SCAN": 1.12, "HSE06": 1.09, "DD-PBE0": 1.09, "PBEsol": 1.09}], "agreement": {"margin": 0.05, "all methods": {"on_each_member's_sign": {"agree": 2, "disagree": 0}, "on_each_pair's_order": {"agree": 1, "disagree": 0}}, "HSE06 against r²SCAN": {"on_each_member's_sign": {"agree": 2, "disagree": 0}, "on_each_pair's_order": {"agree": 1, "disagree": 0}, "mean_difference": 0.0, "mean_absolute_difference_as_percent_of_the_mean_size": 3.8, "mean_absolute_difference_in_changes_between_members_as_percent_of_their_mean_size": 9.2}, "DD-PBE0 against r²SCAN": {"on_each_member's_sign": {"agree": 2, "disagree": 0}, "on_each_pair's_order": {"agree": 1, "disagree": 0}, "mean_difference": 0.0, "mean_absolute_difference_as_percent_of_the_mean_size": 3.8, "mean_absolute_difference_in_changes_between_members_as_percent_of_their_mean_size": 9.2}, "PBEsol against r²SCAN": {"on_each_member's_sign": {"agree": 2, "disagree": 0}, "on_each_pair's_order": {"agree": 1, "disagree": 0}, "mean_difference": -0.03, "mean_absolute_difference_as_percent_of_the_mean_size": 3.8, "mean_absolute_difference_in_changes_between_members_as_percent_of_their_mean_size": 0.0}}}, {"quantity": "migration barrier in the easiest direction less the perfect crystal's, in eV", "methods_and_checks": ["r²SCAN forms and saddles in the DFT code, from a learned potential's search, with the other methods as single points on those structures, scaled to their own lattices. They're at 0 K, with one defect in a small periodic cell. Each migration barrier counts from the lowest state in its own cell, so a boundary that binds the mover can have a higher one than the crystal and still carry more. A migration barrier leaves out the cost of forming the defect. A charged cell has no correction for its images. No antisites were sought. DD-PBE0 is a dielectric-dependent hybrid, whose share of exact exchange, 0.22, is one over r²SCAN's electronic permittivity of the host. This sort missed its lab check, of migration barriers in oxides. The mean error of r²SCAN was 2.69 eV for 6 measured activation energies, none in HfO₂ (75% of their size, with all of ours too low). Differences between movers in one oxide were off by 2.33 eV, or 166% of their measured size. A measured one can include the cost of forming the defect, which a migration barrier doesn't."], "members": [{"member": "H as an interstitial, at charge +1", "r²SCAN": -0.06, "HSE06": -0.03, "DD-PBE0": -0.03, "PBEsol": -0.07}, {"member": "the O interstitial, at charge -2", "r²SCAN": 0.9, "HSE06": 0.85, "DD-PBE0": 0.85, "PBEsol": 0.87}], "agreement": {"margin": 0.05, "all methods": {"on_each_member's_sign": {"agree": 1, "disagree": 0, "too_close_to_tell": 1}, "on_each_pair's_order": {"agree": 1, "disagree": 0}}, "HSE06 against r²SCAN": {"on_each_member's_sign": {"agree": 1, "disagree": 0, "too_close_to_tell": 1}, "on_each_pair's_order": {"agree": 1, "disagree": 0}, "mean_difference": -0.01, "mean_absolute_difference_as_percent_of_the_mean_size": 8.3, "mean_absolute_difference_in_changes_between_members_as_percent_of_their_mean_size": 8.3}, "DD-PBE0 against r²SCAN": {"on_each_member's_sign": {"agree": 1, "disagree": 0, "too_close_to_tell": 1}, "on_each_pair's_order": {"agree": 1, "disagree": 0}, "mean_difference": -0.01, "mean_absolute_difference_as_percent_of_the_mean_size": 8.3, "mean_absolute_difference_in_changes_between_members_as_percent_of_their_mean_size": 8.3}, "PBEsol against r²SCAN": {"on_each_member's_sign": {"agree": 2, "disagree": 0}, "on_each_pair's_order": {"agree": 1, "disagree": 0}, "mean_difference": -0.02, "mean_absolute_difference_as_percent_of_the_mean_size": 4.2, "mean_absolute_difference_in_changes_between_members_as_percent_of_their_mean_size": 2.1}}}]}